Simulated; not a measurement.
{"title": "Ordered monolayers of R–SO₃H (R = octyl) on bare NiAl(110)", "method": "Plane-wave PAW DFT in VASP 6.6.1, at 0 K with no vibrations. rev-vdW-DF2 relaxed the structures, and r²SCAN+rVV10, optB88-vdW and BEEF-vdW are single points on those. The three vdW-DFs use VASP's recommended PAW datasets at 500 eV, and r²SCAN+rVV10 harder ones at 600 eV. The single points have real-space projectors, a dipole correction and on a metal a finer mesh of k-points than the relaxations. Smearing is Gaussian, of 0.15 eV on a metal and otherwise 0.03, and energies are extrapolated to none. At each density, rigid molecules with extended chains were packed from random starts, the learned potential PET-MAD-S with D3 relaxed and varied the best of those, and DFT relaxed the lowest few. The free molecule is the lowest of up to four conformers, with its chain extended.", "known_errors": "This kind of calculation missed our marks against measured monolayers, each of which was compared at its measured density, or else at the one with the lowest energy per molecule. For 33 layers the change of work function was off by 0.5 to 0.6 eV (69 to 87%, by the functional), mostly too negative, which is about as poor as guessing one value. Only 8 of those were measured from a clean face, and there rev-vdW-DF2 was off by 0.4 eV (56%). The tilts of 22 were off by 23° (109%), mostly too large. The thicknesses of 13 were off by 18%, and the densities of 18 by 19%, both mostly too small. The energies are unchecked. A second, harder search of 55 random layers found a packing over 0.1 eV lower for 3 of them, by up to 0.3 eV (16%). It moved their changes of work function, which depend strongly on the packing, by about 0.14 eV (12%) on average, and by up to 1.6 eV. Finer k-points moved 16 layers' energies by at most 0.02 eV (0.3% on average). The layer is a perfect crystal with at most three molecules in its cell, on a flat face. So small a cell can space the heads unevenly, which overstates a layer's crowding. A real layer has disordered chains, domains and pinholes, and may rebuild the face, as thiolates do on Cu, Ag and Au by binding adatoms. The search started from the stated form of the head, with acidic protons free to move, so another form may be lower. No barrier to forming the layer, or to its falling apart, was calculated. The energies leave out the entropy that a gas loses on binding, and any solvent, so they don't by themselves say which density forms. ", "face": {"name": "bare NiAl(110)", "made": "The slab was cut from the bulk crystal, with 4 atomic layers. The lowest 2 are held at the bulk's places. It keeps the lattice constants of r²SCAN+rVV10, and was relaxed again in each layer's own cell."}, "molecule": {"formula": "C₈H₁₈O₃S", "smiles": "OS(=O)(=O)CCCCCCCC", "R": "octyl"}, "equation": "R–SO₃H → RSO₃* + ½ H₂", "notation": "* marks what is on the face, and a negative energy is downhill from the clean face and the gas. A tilt is from the face's normal, and the thickness runs from the clean face's highest atom to each molecule's highest, both other than H, and is averaged over the cell's molecules. The change of work function is that of the vacuum level over the face, against that under the slab.", "layers": [{"molecules_per_nm²": 4.33, "area_per_molecule_Å²": 23.1, "molecules_in_the_cell": 1, "k_points": "9×9", "energy_of_the_equation_per_molecule_eV": {"rev-vdW-DF2": -2.42, "r²SCAN+rVV10": -2.44, "optB88-vdW": -2.88, "BEEF-vdW": -2.18}, "energy_per_area_in_rev-vdW-DF2_eV_per_nm²": -10.5, "change_of_work_function_eV": {"rev-vdW-DF2": -1.43, "r²SCAN+rVV10": -1.52, "optB88-vdW": -1.4, "BEEF-vdW": -1.35}, "work_function_of_the_clean_slab_eV": {"rev-vdW-DF2": 4.97, "r²SCAN+rVV10": 4.9, "optB88-vdW": 4.91, "BEEF-vdW": 4.93}, "tilt_of_each_tail_degrees": [36], "thickness_Å": 11.4, "gauche_bonds_within_the_cell's_tails": 0, "each_molecule's_bonds_to_the_face_Å": ["O–Al 1.92, O–Al 1.93"], "packings_relaxed_with_the_potential": 74, "DFT's_other_packings_above_it_eV_per_molecule": [0.0, 0.11]}, {"molecules_per_nm²": 3.46, "area_per_molecule_Å²": 28.9, "molecules_in_the_cell": 2, "k_points": "4×8", "energy_of_the_equation_per_molecule_eV": {"rev-vdW-DF2": -2.43, "r²SCAN+rVV10": -2.44, "optB88-vdW": -2.87, "BEEF-vdW": -2.21}, "energy_per_area_in_rev-vdW-DF2_eV_per_nm²": -8.4, "change_of_work_function_eV": {"rev-vdW-DF2": -0.76, "r²SCAN+rVV10": -0.83, "optB88-vdW": -0.74, "BEEF-vdW": -0.68}, "work_function_of_the_clean_slab_eV": {"rev-vdW-DF2": 4.91, "r²SCAN+rVV10": 4.88, "optB88-vdW": 4.89, "BEEF-vdW": 4.91}, "tilt_of_each_tail_degrees": [50, 47], "thickness_Å": 9.8, "gauche_bonds_within_the_cell's_tails": 0, "each_molecule's_bonds_to_the_face_Å": ["O–Al 1.90, O–Al 1.93", "O–Al 1.90, O–Al 1.94"], "packings_relaxed_with_the_potential": 80, "DFT's_other_packings_above_it_eV_per_molecule": [0.17]}], "between_the_densities": {"molecules_per_nm²_with_the_lowest_energy_per_molecule": {"rev-vdW-DF2": 3.46, "r²SCAN+rVV10": 4.33, "optB88-vdW": 4.33, "BEEF-vdW": 3.46}, "one_density_is_within_0.05_eV_of_the_lowest_in_every_method": true, "energy_of_each_added_molecule_eV": {"from 3.46 to 4.33 per nm²": {"rev-vdW-DF2": -2.4, "r²SCAN+rVV10": -2.5, "optB88-vdW": -2.9, "BEEF-vdW": -2.1}}, "note": "An added molecule's energy is a small difference between two layers, which magnifies their errors several times."}, "structure_of_one_layer": {"molecules_per_nm²": 4.33, "cell_Å": [[-2.857, 4.041, 0.0], [-2.857, -4.041, 0.0], [0.0, 0.0, 36.0]], "atoms_Å": ["Ni -2.86 2.02 1.00 held", "Al -4.29 0.00 1.00 held", "Ni 0.00 0.00 3.02 held", "Al -1.43 -2.02 3.02 held", "Ni -2.86 -2.02 5.11", "Al -1.43 0.00 5.02", "Ni -2.86 0.02 6.90", "Al -1.44 2.03 7.39", "Ni -2.86 -2.02 1.00 held", "Al -1.43 0.00 1.00 held", "Ni -2.86 0.00 3.02 held", "Al -1.43 2.02 3.02 held", "Ni -2.86 2.02 5.04", "Al -4.29 0.00 5.02", "Ni 0.00 -0.00 6.90", "Al -1.42 -2.01 7.38", "O -2.84 -3.51 10.83", "S -2.85 -2.24 10.14", "O -1.63 -2.02 9.29", "O -4.09 -2.05 9.30", "C -2.85 -0.92 11.33", "C -3.84 -1.19 12.45", "C -3.87 -0.05 13.47", "C -4.99 -0.24 14.50", "C -5.05 0.86 15.55", "C -6.19 0.66 16.55", "C -6.28 1.76 17.62", "C -7.43 1.53 18.60", "H -1.80 -0.85 11.67", "H -3.08 -0.00 10.76", "H -3.57 -2.13 12.96", "H -4.84 -1.33 12.02", "H -4.02 0.91 12.94", "H -2.89 0.03 13.98", "H -4.87 -1.22 14.99", "H -5.96 -0.29 13.96", "H -5.16 1.85 15.06", "H -4.09 0.91 16.10", "H -7.15 0.61 16.00", "H -6.08 -0.32 17.05", "H -5.32 1.81 18.17", "H -6.40 2.74 17.12", "H -7.49 2.33 19.35", "H -8.40 1.48 18.07", "H -7.30 0.58 19.14"]}, "run_times": ["rev-vdW-DF2 relaxation of a molecule in VASP, with the learned potential PET-MAD-S choosing the steps, 2 runs (30 atoms): 287 to 395 s each on 32 vCPUs (AMD EPYC).", "single points of a molecule in VASP, in rev-vdW-DF2, optB88-vdW, BEEF-vdW (30 atoms): 355 s on 32 vCPUs (AMD EPYC).", "single points of a molecule in VASP, in r²SCAN+rVV10 (30 atoms): 346 s on 32 vCPUs (AMD EPYC).", "rev-vdW-DF2 relaxation of a molecule in VASP, with the learned potential PET-MAD-S choosing the steps (2 atoms): 160 s on 8 vCPUs (AMD EPYC).", "single points of a molecule in VASP, in rev-vdW-DF2, optB88-vdW, BEEF-vdW (2 atoms): 206 s on 8 vCPUs (AMD EPYC).", "single points of a molecule in VASP, in r²SCAN+rVV10 (2 atoms): 183 s on 8 vCPUs (AMD EPYC).", "search over packings with the learned potential PET-MAD-S and D3 (45 atoms): 314 s on 16 vCPUs (AMD EPYC).", "rev-vdW-DF2 relaxation in VASP, with the learned potential PET-MAD-S choosing the steps, 8 runs (16 to 45 atoms): 483 to 2,910 s each on 16 vCPUs (AMD EPYC, Intel Xeon).", "single points in VASP, in rev-vdW-DF2, optB88-vdW, BEEF-vdW, 4 runs (16 to 45 atoms): 1,271 to 3,293 s each on 16 vCPUs (AMD EPYC).", "single points in VASP, in r²SCAN+rVV10, 4 runs (16 to 98 atoms): 2,633 to 11,843 s each on 32 vCPUs (AMD EPYC, Intel Xeon).", "single points in VASP, in rev-vdW-DF2, with spin (45 atoms): 730 s on 16 vCPUs (AMD EPYC).", "search over packings with the learned potential PET-MAD-S and D3 (98 atoms): 637 s on 32 vCPUs (AMD EPYC).", "rev-vdW-DF2 relaxation in VASP, with the learned potential PET-MAD-S choosing the steps, 3 runs (98 atoms): 1,500 to 3,985 s each on 32 vCPUs (Intel Xeon).", "single points in VASP, in rev-vdW-DF2, optB88-vdW, BEEF-vdW, 2 runs (98 atoms): 1,991 to 2,371 s each on 32 vCPUs (AMD EPYC).", "single points in VASP, in rev-vdW-DF2, with spin (98 atoms): 1,231 s on 32 vCPUs (AMD EPYC)."]}